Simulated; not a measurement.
{"formula": "IrNb4S8", "space_group": "P6_3/mmc", "property": "Bader charges", "method": {"name": "r²SCAN, with Bader's analysis of the density", "program": "our DFT code", "known_error": "In our tests on over 100 crystals, our DFT code's and VASP's mean charges of an element differed by 0.01 e in the median, and by about 0.3 e at most, in perchlorates, where our DFT code's match a calculation with all the electrons."}, "notes": ["Sites are numbered by element in the order of the structure's list, and are given only where an element's atoms differ by 0.05 e or more.", "A Bader charge is not an oxidation state: in a salt it's usually smaller, and in an alloy it also counts how the atoms share the space.", "Our own script averages the atoms' charges, and gives any maximum of the density on a bond between two like atoms of a non-metal or metalloid to those atoms.", "Electrons between the atoms, as in an electride, count as an atom's unless the density has a maximum there.", "The values leave out spin–orbit coupling."], "structure": {"cell": {"a": 6.68, "c": 11.958}, "sites": [["Ir", "2a", 0, 0, 0], ["Nb", "2b", 0, 0, 0.25], ["Nb", "6h", 0.4915, 0.983, 0.25], ["S", "4f", "1/3", "2/3", 0.1148], ["S", "12k", 0.1663, 0.3326, 0.6202]], "relaxed_in": "r²SCAN", "starting_structure": "a guess, made by putting other elements into another crystal's structure, and relaxing or resizing it with learned potentials"}, "values": {"mean_charges_e": {"Ir": 0.55, "Nb": 1.56, "S": -0.85}, "charges_of_unlike_sites_e": {"Nb1": 1.63, "Nb2": 1.53}, "mean_basin_volumes_Å3": {"Ir": 15.6, "Nb": 13.1, "S": 20.4}}, "ground_state": {"method": "r²SCAN", "program": "our DFT code", "energy_above_hull_meV_per_atom": 0, "magnetic_order": "none"}, "run_times": {"this_property": ["Our DFT code, r²SCAN single point with Bader charges (26 atoms, 320 k-points): 20 s on 16 vCPUs (AMD EPYC)."]}}